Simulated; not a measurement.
{"formula": "BaBi7Ti6O24", "space_group": "P1", "property": "orbital make-up of the electronic states", "method": {"name": "r²SCAN, with Löwdin's projections of the states", "program": "our DFT code", "known_error": "In our tests on 61 crystals, our DFT code and VASP agreed within 0.05 eV on a centre and 1 point on a share nine times in ten, but another choice of orbitals often changes a share by 10 to 60% of itself, and typically moves a centre by 0.1 eV, or by 0.3 for an early metal's d and 0.7 for a metal's p."}, "notes": ["Our DFT code projects the states on free atoms' orbitals, made orthogonal by Löwdin's method, and our own script averages over energy, so counts and shares are approximate.", "A shell's centre is the mean energy of the middle 80% of its filled states, over all its element's atoms, and its marks are the means around their 10% and 90% points. Its count includes its share of the bonds, so a formally empty shell has one too.", "What a shell has below the lowest energy that is counted, as in the 2s bands of N, O and F, is left out, so its count can be short.", "Energies are from the valence-band top, and states are counted down to −12 eV, or −17 for Ba 5p and Bi 6s. A shell may have gaps between its marks, so its centre is a mean and needn't be a level. Weight in a distant band can pull a mark far out, and the centre too.", "The shares of the highest filled and the lowest empty state are means over any states that are degenerate with them. Those within 0.3 eV can differ, since a flatter band nearby can outweigh that state.", "The rest of the states lies in shells that aren't named, such as most elements' outer s, or in no orbital, as between the atoms. Most metals' empty p shells aren't projected on, so their neighbours' counts and shares take in part of that weight.", "The empty d shell of Ba is projected on for the shares, and not for the counts.", "The d shell of Ba is wide enough to take in part of the neighbours' states, so its weight in the filled states can be too high.", "These states are calculated without spin–orbit coupling, which would split Ba 5p and Bi 6p.", "The remaining notes are on the crystal's structure and ground state.", "r²SCAN can choose the wrong magnetic order, or give one to a crystal that really has none."], "caution": "The crystal's structure or ground state is in some doubt; see the notes after the results.", "values": {"filled_shells": {"Ba 5p": {"electrons_per_atom": 5.9, "centre_eV": -10.17, "lower_mark_eV": -10.4, "upper_mark_eV": -8.0}, "Bi 6s": {"electrons_per_atom": 1.7, "centre_eV": -8.29, "lower_mark_eV": -10.1, "upper_mark_eV": -1.1}, "Bi 6p": {"electrons_per_atom": 1.3, "centre_eV": -3.8, "lower_mark_eV": -5.2, "upper_mark_eV": -1.6}, "Ti 3d": {"electrons_per_atom": 2.0, "centre_eV": -3.24, "lower_mark_eV": -4.7, "upper_mark_eV": -1.6}, "O 2p": {"electrons_per_atom": 4.9, "centre_eV": -2.58, "lower_mark_eV": -4.8, "upper_mark_eV": -0.9}}, "shares_within_0.3_eV_of_the_valence_band_top_percent": {"O 2p": 80, "Bi 6s": 13, "Ti 3d": 2, "Bi 6p": 2, "the rest": 2}, "shares_within_0.3_eV_of_the_conduction_band_bottom_percent": {"O 2p": 73, "Bi 6s": 17, "Ti 3d": 4, "Bi 6p": 2, "the rest": 3}, "shares_of_the_highest_filled_state_percent": {"O 2p": 73, "Bi 6s": 20, "Bi 6p": 4, "Ti 3d": 1, "the rest": 2}, "shares_of_the_lowest_empty_state_percent": {"O 2p": 76, "Bi 6s": 13, "Ti 3d": 3, "Bi 6p": 2, "the rest": 7}, "other_spins_edge_below_the_valence_band_top_eV": 0.07, "other_spins_edge_above_the_conduction_band_bottom_eV": 2.44, "top_and_bottom_have_opposite_spins": true}, "structure": {"cell": {"a": 5.39, "b": 5.407, "c": 17.317, "alpha": 99.02, "beta": 90.39, "gamma": 90.18}, "sites": [["Ba", "1a", 0.0038, -0.0096, -0.0021], ["Bi", "1a", 0.0101, 0.7908, 0.6893], ["Bi", "1a", 0.4817, 0.2895, 0.6898], ["Bi", "1a", 0.4819, 0.5859, 0.2638], ["Bi", "1a", 0.5123, 0.7045, 0.5396], ["Bi", "1a", 0.5247, 0.4523, 0.9695], ["Bi", "1a", 0.9723, 0.2062, 0.5395], ["Bi", "1a", 0.9887, 0.106, 0.2525], ["Ti", "1a", 0.0039, 0.425, 0.8539], ["Ti", "1a", 0.476, 0.1922, 0.3802], ["Ti", "1a", 0.4809, 0.0675, 0.1294], ["Ti", "1a", 0.4889, 0.9131, 0.8538], ["Ti", "1a", 0.9904, 0.5686, 0.1279], ["Ti", "1a", 0.988, 0.7039, 0.3809], ["O", "1a", 0.0132, 0.3707, 0.7524], ["O", "1a", 0.069, 0.6862, 0.253], ["O", "1a", 0.178, 0.0167, 0.3818], ["O", "1a", 0.1783, 0.291, 0.1349], ["O", "1a", 0.2361, 0.0196, 0.6171], ["O", "1a", 0.2392, 0.6915, 0.8822], ["O", "1a", 0.2677, 0.795, 0.12], ["O", "1a", 0.2508, 0.1978, 0.8856], ["O", "1a", 0.2509, 0.5196, 0.6174], ["O", "1a", 0.2811, 0.5102, 0.3768], ["O", "1a", 0.4134, 0.169, 0.2541], ["O", "1a", 0.4758, 0.8748, 0.7522], ["O", "1a", 0.5172, 0.0856, 0.0249], ["O", "1a", 0.5593, 0.2585, 0.482], ["O", "1a", 0.6942, 0.9124, 0.3441], ["O", "1a", 0.6971, 0.395, 0.1631], ["O", "1a", 0.7363, 0.0232, 0.6176], ["O", "1a", 0.7357, 0.1961, 0.8845], ["O", "1a", 0.734, 0.6798, 0.8816], ["O", "1a", 0.7715, 0.8879, 0.1486], ["O", "1a", 0.7498, 0.5233, 0.6175], ["O", "1a", 0.7572, 0.4292, 0.3458], ["O", "1a", 0.9219, 0.7587, 0.4834], ["O", "1a", 0.9192, 0.5044, 0.0227]], "relaxed_in": "r²SCAN", "starting_structure": "a guess, made by putting other elements into another crystal's structure, and relaxing or resizing it with learned potentials"}, "ground_state": {"method": "r²SCAN", "program": "our DFT code", "energy_above_hull_meV_per_atom": 20, "magnetic_order": "ferromagnetic", "kind_of_order_is_decided_in_this_method": false}, "notes_on_the_results": {"notes": ["The highest energy at which Ba 5p holds most of the states is −9.98 eV, with no empty range between that and the next filled states.", "The remaining notes are on the crystal's structure and ground state.", "The magnetic order is undecided, since the lowest states are too close to rank with confidence.", "The gap depends on the order: in r²SCAN and on the same k-points, another state, with opposed spins and no net moment, has a gap that is 0.17 eV wider.", "The ground state's band edges weren't searched for again with spin–orbit coupling, so its gap with that may be too wide.", "In r²SCAN, a gap as narrow as this crystal's is often half the real one, or less."]}, "run_times": {"this_property": ["Our DFT code, r²SCAN single point with density of states, 2 runs (38 atoms, 108 k-points, 484-point k-mesh for the density of states, spin-polarised): 15 min each on 16 vCPUs (AMD EPYC).", "Of these, the runs added for the analysis of the shells (methods run: r²SCAN) used 3.9 vCPU-hours.", "Of these, the runs added for the analysis of the band edges (methods run: r²SCAN) used 3.9 vCPU-hours.", "A calculation may also rest on runs that weren't added for it."]}}